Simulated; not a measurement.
{"reaction": "Pt(acac)2 + CH3CH2I → Pt(C2H5)(acac)2I", "what": "Oxidative addition in the gas: the metal inserts into the C–I bond of CH3CH2I.", "abbreviations": {"acac": "acetylacetonate, C5H7O2"}, "about": "One reaction of two uncharged molecules in the gas. The first is a precursor for atomic layer or chemical vapour deposition, a fragment of one or the product of its earlier exchanges, and the other a co-reactant, etchant, by-product or radical that it may meet. Such reactions run where doses overlap, and are only analogues of those on a surface. The reaction was listed by rule, so the same pair may react faster in another way, and its molecules may never have been made. Each is taken as a monomer, though some, such as BH3 and many of Al's, dimerise. Formulas show which atoms are joined, and no multiple bonds.", "method": {"program": "PySCF 2.15.1, in Gaussian basis sets with density fitting. Elements beyond Kr have scalar-relativistic core potentials, and lighter ones no relativity.", "search": "The learned potential OrbMol-v2 searched each molecule's shapes, conformers and spins. It sought the path from random guesses with the bonds half made, and by drawing the free molecules together, and followed each saddle down on both sides. Isomers of one complex are taken to interconvert freely.", "structures": "The lowest few forms of each molecule and the lowest path's saddles were relaxed in ωB97X-D3(BJ), in def2-TZVP with def2-SVP on C and H. So were that path's intermediates, and the reactants' complex and the deepest one where the potential binds them by over 34 kJ/mol, in one whole spin. That functional also gave the harmonic vibrations (by finite differences), the dipoles, the Mayer bond orders and the Hirshfeld charges, whose free atoms are spherical, spin-restricted Hartree–Fock ones.", "energies": "Single points on those structures in def2-TZVPD, with no counterpoise correction. ωB97M-V is the main method, and each molecule has the spin that is lowest in it. Open shells are unrestricted, and so is a singlet saddle, pair's complex or molecule with a partly filled d shell, where ωB97X-D3(BJ) finds that lower. Those states were tested for stability only in that functional, from which the others start. The d⁰ molecules of Cr, Ru and Os were tested too, unless a doubt says otherwise, but are taken as open shells only where all four functionals prefer that by 8 kJ/mol or more, since exact exchange favours it. Other singlet molecules are restricted and untested. r²SCAN has no exact exchange, and usually puts barriers too low. Spin–orbit coupling is left out, but for the levels of free O, OH and halogen atoms, which are from separate first-order PBE0 runs in our DFT code.", "thermal_terms": "Ideal gases at 1 bar, of rigid rotors with unscaled harmonic vibrations, each in one conformer. The entropy of modes under about 100 cm⁻¹ is damped by Grimme's formula. All the methods share these terms.", "rates": "Transition-state theory from the free reactants over each saddle, with Eckart's tunnelling. That is in series with their meeting, as hard spheres 5 Å across, and with the products' parting, by detailed balance with such a meeting (or for a single product, with its falling apart at kT/h). They're forward rates, in the limit of high pressure, with any complex in a steady state. An error of 10 kJ/mol changes one eightfold at 300 °C. The shared entropies' error can be tenfold too, and isn't in the spread."}, "known_errors": ["Against measurements on small molecules, ωB97M-V missed three of our five marks. Its reaction enthalpies are off by 7 kJ/mol on average (8%) in 27 cases with no transition metal, which passed, and by 20 (24%) in 14 with one, which missed. Its 16 rates of abstraction are off threefold on average, which passed. Its 12 other rates are off twentyfold, and their changes between like cases by 106%, which missed. The worst are its only two of transition metals: Ti(NMe2)4 with NH3 is ten million times too slow, for no known reason, and Fe(CO)4 with H2, which changes spin, 20,000 times too fast. Its 20 activation energies are off by 7 kJ/mol (42%), which missed. In that order CCSD(T), which lacks that Ti case, is off by 6%, 16%, elevenfold, eightfold and 21%. Four more cases have no calculated rate. Nearly all the rates are of silanes and germanes, and none is of Mo, W, Ru, Rh or Ir, nor of an exchange between centres, a silylation, an addition to an oxo or a transfer of O.", "In 47 random cases with a rate, most of them small, a separate search from other random starts gave one over ten times higher in 1 (2%), by 300,000 times, and over ten times lower in 2.", "DFT refines only the potential's lowest saddle for a stage, unless that fails. "], "molecules": {"Pt(acac)2": {"spin": "singlet", "charges_e": ["Pt +0.34"], "dipole_D": 0.0, "symmetry_number": 4}, "CH3CH2I": {"spin": "singlet", "reacting_bonds": ["C–I 2.13 Å, order 1.03"], "charges_e": ["C -0.08"], "dipole_D": 1.91, "symmetry_number": 1}, "Pt(C2H5)(acac)2I": {"spin": "singlet", "reacting_bonds": ["Pt–C 2.04 Å, order 0.95", "Pt–I 2.56 Å, order 0.91"], "charges_e": ["Pt +0.59"], "dipole_D": 5.12, "symmetry_number": 1}}, "the_parted_bond_in_the_product": "C–I 3.29 Å, order 0.04", "reaction_enthalpy_at_298_K_kJ_mol": {"ωB97M-V": -27.4, "PW6B95-D3(BJ)": -24.4, "PBE0-D3(BJ)": -35.6, "r²SCAN-D4": -58.1, "range": "33.7 kJ/mol, 93% of their mean size", "signs": "agree"}, "of_which_zero_point_kJ_mol": 3.4, "reaction_entropy_at_298_K_J_mol_K": -174.9, "ωB97M-V_reaction_free_energy_at_1_bar_kJ_mol": {"100 °C": 38.8, "200 °C": 57.4, "300 °C": 76.0, "400 °C": 94.5}, "paths": [{"whole_spin": "singlet", "tries": 216, "path": "The lowest found. A lower one may exist.", "stages": [{"saddle_between": "the reactants' complex and the product, by descents in DFT", "imaginary_mode_cm-1": "278i", "enthalpy_over_the_free_reactants_at_298_K_kJ_mol": {"ωB97M-V": 173.8, "PW6B95-D3(BJ)": 166.2, "PBE0-D3(BJ)": 169.8, "r²SCAN-D4": 160.3, "range": "13.5 kJ/mol, 8% of their mean size", "signs": "agree"}, "of_which_zero_point_kJ_mol": -5.5, "entropy_at_298_K_J_mol_K": -156.0, "parting": ["C–I 2.51 Å, order 0.61"], "forming": ["Pt–C 2.49 Å, order 0.37", "Pt–I 2.56 Å, order 0.70"], "charge_on_the_first_reactants_atoms_e": -0.12, "structure_Å": "Pt 0.00 0.00 0.00; C 1.53 3.01 2.60; H 1.37 3.86 1.92; H 0.71 3.02 3.34; H 2.49 3.14 3.12; C 1.47 1.73 1.81; O 0.37 1.57 1.19; C 2.56 0.85 1.82; H 3.43 1.16 2.40; C 2.64 -0.39 1.18; C 3.90 -1.21 1.28; H 4.62 -0.80 2.00; H 4.37 -1.25 0.28; H 3.64 -2.25 1.56; O 1.73 -0.93 0.47; C 3.66 -0.97 -3.20; H 4.26 -1.70 -2.64; H 4.18 0.00 -3.21; H 3.57 -1.35 -4.23; C 2.29 -0.82 -2.56; O 1.94 0.30 -2.17; C 1.50 -2.03 -2.51; H 1.93 -2.88 -3.05; C 0.30 -2.31 -1.89; C -0.33 -3.67 -2.09; H 0.24 -4.30 -2.79; H -0.40 -4.18 -1.12; H -1.35 -3.55 -2.47; O -0.46 -1.57 -1.14; C -1.08 1.05 -3.04; H -2.15 1.15 -3.26; H -0.79 -0.01 -3.10; H -0.50 1.59 -3.82; C -0.69 1.65 -1.73; H -1.11 2.63 -1.48; H 0.39 1.62 -1.56; I -2.44 0.75 -0.16"}]}], "rates": {"°C": [100, 200, 300, 400], "log10_rate_constant_cm3_per_molecule_and_s": {"ωB97M-V": [-39.0, -33.8, -30.4, -28.0], "PW6B95-D3(BJ)": [-38.0, -33.0, -29.7, -27.4], "PBE0-D3(BJ)": [-38.5, -33.4, -30.0, -27.7], "r²SCAN-D4": [-37.1, -32.3, -29.2, -26.9], "range": [1.9, 1.5, 1.2, 1.1]}, "ωB97M-V_log10_chance_per_collision": [-29.3, -24.2, -20.8, -18.4], "ωB97M-V_limited_at_300_°C_by": "a saddle", "ωB97M-V_tunnelling_factor_at_the_highest_saddle": [1.1, 1.0, 1.0, 1.0]}, "doubts": ["A single product has to lose its energy in collisions, so at a reactor's low pressure the rate can be far lower, or the product may fall apart in another way.", "Only side-on paths were sought, and none by attack on the carbon's back or by radicals."], "run_times": ["search over shapes, conformers and spins, with the learned potential OrbMol-v2, 2 runs (29 to 37 atoms): 145 to 261 s each on 16 vCPUs (AMD EPYC).", "ωB97X-D3(BJ) relaxations and vibrations, and single points in four functionals, in PySCF (29 atoms): 3,255 s on 16 vCPUs (AMD EPYC).", "search over shapes, conformers and spins, with the learned potential OrbMol-v2 (8 atoms): 19 s on 4 vCPUs (AMD EPYC).", "ωB97X-D3(BJ) relaxations and vibrations, and single points in four functionals, in PySCF (8 atoms): 100 s on 4 vCPUs (AMD EPYC).", "ωB97X-D3(BJ) relaxations and vibrations, and single points in four functionals, in PySCF (37 atoms): 13,273 s on 32 vCPUs (AMD EPYC).", "search for a reaction's path, with the learned potential OrbMol-v2, 2 runs (37 atoms): 2,958 to 3,728 s each on 16 vCPUs (AMD EPYC).", "ωB97X-D3(BJ) saddle search and vibrations, and single points in four functionals, in PySCF (37 atoms): 18,699 s on 32 vCPUs (AMD EPYC)."]}